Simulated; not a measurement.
{"property": "ideal shear strength", "host": "ZrN", "host_structure": "rock-salt", "load": "shear on (1 1 0) along [1 -1 0]", "hydrostatic_pressure_GPa": -2, "series": ["The ideal strength of rock-salt ZrN in shear on (1 1 0) along [1 -1 0], by pressure"], "definition": "The crystal's (1 1 0) planes, whose normal is z, are sheared evenly towards [1 -1 0], which is x, with its atoms and the other five stresses relaxed. The pressure, which is negative in tension, is applied first and kept. Strains are from that state, and stresses are beyond it. The ideal strength is the first peak of the true stress against the engineering strain, along a path that keeps the cell's periodicity and the symmetry that the load leaves. It is an upper bound for a crystal with no defects, and real ones usually fail far below it.", "method": "r²SCAN, PBEsol and RPBE each relaxed the crystal and followed its own path, in VASP 6.6.1 (a patched build), in a cell of 2 atoms with 5,832 k-points and Methfessel–Paxton smearing of 0.2 eV. All values are from plane waves to 600 eV and the PAW datasets Zr_sv_GW and N_GW_new. Stresses were corrected for the basis's Pulay stress. An optimiser of ours relaxed whatever the load's symmetry leaves free, until what was left should change the stress by about 1% or 0.02 GPa, though a point, even the peak, can be some 6% high where the crystal is about to give way. The highest point was then nudged, within that symmetry, and relaxed again more tightly. A fall of under 2% or 0.12 GPa isn't counted as a peak. The peak is the highest calculated point, so its strain can be off by half a step, and its stress can be about 2% low. The runs had no spin, and at the highest stress a start from parallel moments found no lower state. r²SCAN's path was tested near its highest stress, and further back if it was unstable there. The test took the phonons by finite displacements (Phonopy), at the 16 wavevectors of a supercell of 32 atoms with 192 k-points, and long waves in every direction from the elastic constants under that stress. It misses instabilities at other wavevectors, and any that has healed by that strain. Wavevectors are in the conventional cell's reciprocal vectors. There is no spin–orbit coupling, zero-point motion or temperature.", "known_errors": "Values of this sort haven't been checked against measurements. In a sample of cases, a finer k-mesh with less smearing moved most peaks by under 1%, but several metals' by up to 7%. Where a curve pauses, the mesh can also decide whether that pause counts as the first peak, and so change the value severalfold. Single points in a second code, our DFT code, on the same structures gave most peak stresses within 2%, and all over 1 GPa within 6%. A metal's first slope is less certain than its peak. ", "peak_stress_GPa": {"r2SCAN": 25.0, "PBEsol": 26.5, "RPBE": 21.1}, "agreement": "The methods span 5.4 GPa, or 22% of their mean size.", "strain_at_the_peak_percent": {"r2SCAN": 17.5, "PBEsol": 17.5, "RPBE": 17.5}, "how_the_path_ends": {"r2SCAN, PBEsol and RPBE": "The stress passes through a smooth peak."}, "earlier_instability": "In r²SCAN the path becomes unstable at about 12.0% strain and 21.6 GPa, which is 86% of its highest stress, by a soft phonon at q = (1, 0, 0). Beyond that the crystal would leave this path. It may fail there, or turn into a less symmetric form that carries more, which wasn't followed.", "unstrained_crystal": {"space_group": "Fm-3m (225)", "conventional_cell_to_which_the_indices_refer": {"r2SCAN": {"a_ang": 4.598}, "PBEsol": {"a_ang": 4.565}, "RPBE": {"a_ang": 4.632}}, "structure_r2SCAN": {"cell_ang": [[-1.626, -2.299, 1.626], [1.626, -2.299, 1.626], [0.0, 0.0, 3.251]], "atoms_ang": ["Zr 0.000 0.000 0.000", "N 0.000 -2.299 3.251"]}}, "path_r2SCAN": {"columns": ["strain_percent", "stress_GPa", "enthalpy_meV_per_atom", "volume_change_percent", "strain_along_z_percent", "the_Zr–N_bond_that_stretches_most_ang"], "rows": ["0.0 | 0.0 | 0.0 | 0.0 | 0.0 | 2.299", "1.4 | 2.81 | 1.5 | 0.0 | 0.0 | 2.315", "3.5 | 7.06 | 9.4 | 0.2 | 0.2 | 2.342", "7.0 | 13.9 | 37.4 | 0.8 | 0.7 | 2.391", "10.5 | 19.8 | 82.2 | 1.8 | 1.7 | 2.445", "14.0 | 23.9 | 140.7 | 3.1 | 3.2 | 2.503", "17.5 | 25.0 | 205.7 | 4.7 | 5.1 | 2.568", "21.0 | 24.7 | 270.5 | 6.6 | 7.1 | 2.636", "24.5 | 23.5 | 332.9 | 8.6 | 9.1 | 2.705"]}, "tests_of_stability_r2SCAN": {"columns": ["strain_percent", "lowest_phonon", "stiffness_of_the_softest_long_wave_GPa"], "rows": ["10.5 | 2.17 THz at q = (0.5, 0, -0.5) | 85.5", "14.0 | 3.97i THz at q = (1, 0, 0) | 54.9", "17.5 | 7.17i THz at q = (1, 0, 0) | 7.0"]}, "path_PBEsol_strain_percent_and_stress_GPa": "0.0 0.0; 1.4 3.05; 3.5 7.66; 7.0 15.1; 10.5 21.4; 14.0 25.5; 17.5 26.5; 21.0 26.2; 24.5 24.9", "path_RPBE_strain_percent_and_stress_GPa": "0.0 0.0; 1.4 2.5; 3.5 6.28; 7.0 12.4; 10.5 17.5; 14.0 20.6; 17.5 21.1; 21.0 20.6", "at_the_highest_stress_r2SCAN": {"space_group": "C2/m (12)", "stresses_xx_yy_zz_yz_xz_xy_GPa_tension_positive": [-0.01, 0.0, -0.01, 0.0, 25.0, 0.0], "bonds_in_the_cell_with_their_lengths_unstrained_and_here_ang": ["2 Zr–N: 2.30 to 2.57", "2 Zr–N: 2.30 to 2.28", "2 Zr–N: 2.30 to 2.18"], "structure": {"cell_ang": [[-1.348, -2.281, 1.708], [1.917, -2.281, 1.708], [0.569, 0.0, 3.417]], "atoms_ang": ["Zr 0.000 0.000 0.000", "N 0.569 -2.281 3.417"]}}, "run_times": ["r²SCAN relaxation of the crystal, in VASP, 2 runs (2 atoms): 46 to 193 s each on 16 vCPUs (AMD EPYC, Intel Xeon).", "r²SCAN relaxations along the path, in VASP (2 atoms): 1,354 s on 16 vCPUs (AMD EPYC).", "r²SCAN single point at the peak, and a trial of moments, in VASP (2 atoms): 357 s on 16 vCPUs (Intel Xeon).", "r²SCAN phonons and stiffness of the unstrained crystal, in VASP (32 atoms): 1,596 s on 32 vCPUs (AMD EPYC).", "r²SCAN phonons and stiffness of the strained crystal, in VASP, 3 runs (32 atoms): 5,012 to 5,937 s each on 32 vCPUs (AMD EPYC, Intel Xeon).", "PBEsol relaxation of the crystal, in VASP (2 atoms): 34 s on 16 vCPUs (AMD EPYC).", "PBEsol relaxations along the path, in VASP (2 atoms): 485 s on 16 vCPUs (AMD EPYC).", "RPBE relaxation of the crystal, in VASP (2 atoms): 36 s on 16 vCPUs (AMD EPYC).", "RPBE relaxations along the path, in VASP (2 atoms): 622 s on 16 vCPUs (Intel Xeon)."]}